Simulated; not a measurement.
{"formula": "Ta3Mo2Rh", "space_group": "Cmmm", "property": "Bader charges", "method": {"name": "r²SCAN, with Bader's analysis of the density", "program": "our DFT code", "known_error": "In our tests on over 100 crystals, our DFT code's and VASP's mean charges of an element differed by 0.01 e in the median, and by about 0.3 e at most, in perchlorates, where our DFT code's match a calculation with all the electrons."}, "notes": ["Sites are numbered by element in the order of the structure's list, and are given only where an element's atoms differ by 0.05 e or more.", "A Bader charge is not an oxidation state: in a salt it's usually smaller, and in an alloy it also counts how the atoms share the space.", "Our own script averages the atoms' charges, and gives any maximum of the density on a bond between two like atoms of a non-metal or metalloid to those atoms.", "Electrons between the atoms, as in an electride, count as an atom's unless the density has a maximum there.", "The values leave out spin–orbit coupling."], "values": {"mean_charges_e": {"Ta": 0.83, "Mo": -0.56, "Rh": -1.38}, "charges_of_unlike_sites_e": {"Ta1": 0.93, "Ta2": 0.78}, "mean_basin_volumes_Å3": {"Ta": 14.8, "Mo": 17.4, "Rh": 19.0}}, "structure": {"cell": {"a": 4.514, "b": 13.487, "c": 3.223}, "sites": [["Ta", "2a", 0, 0, 0], ["Ta", "4i", 0, 0.3309, 0], ["Mo", "4j", 0, 0.1637, 0.5], ["Rh", "2c", 0.5, 0, 0.5]], "relaxed_in": "r²SCAN", "starting_structure": "a guess, made by putting other elements into another crystal's structure, and relaxing or resizing it with learned potentials"}, "ground_state": {"method": "r²SCAN", "program": "our DFT code", "energy_above_hull_meV_per_atom": 0, "magnetic_order": "none"}, "run_times": {"this_property": ["Our DFT code, r²SCAN single point with Bader charges (6 atoms, 936 k-points): 37 s on 4 vCPUs (AMD EPYC)."]}}